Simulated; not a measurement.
{"formula": "CuPd4Se8", "space_group": "F-43m", "property": "electric field gradients and quadrupole couplings", "method": {"name": "r²SCAN", "program": "dft", "known_error": "In our tests on 74 crystals, 83 quadrupole couplings of various elements lay typically 10% from the measured ones, and within 25% four times in five, though small ones can be far off."}, "notes": ["The gradients are for atoms at rest. Vzz is the tensor's principal value of largest size. A site's number counts its element's sites in the structure's order."], "caution": "Some of these results are doubtful; see the notes after them.", "structure": {"cell": {"a": 10.414}, "sites": [["Cu", "4a", 0, 0, 0], ["Pd", "16e", 0.3774, 0.3774, 0.3774], ["Se", "16e", 0.1332, 0.1332, 0.1332], ["Se", "16e", 0.6171, 0.6171, 0.6171]], "relaxed_in": "r²SCAN", "starting_structure": "a guess, made by putting other elements into a known structure and scaling its cell"}, "values": {"sites": {"Cu": {"Vzz_1e21_V_per_m2": 0.0}, "Pd": {"Vzz_1e21_V_per_m2": null}, "Se1": {"Vzz_1e21_V_per_m2": -1.52, "asymmetry": 0.0, "Vzz_axis": "along ⟨111⟩ (towards a neighbouring Cu)"}, "Se2": {"Vzz_1e21_V_per_m2": 0.06, "asymmetry": 0.0, "Vzz_axis": "along ⟨111⟩"}}}, "ground_state": {"method": "r²SCAN", "program": "dft", "energy_above_hull_meV_per_atom": 18, "magnetic_order": "none"}, "notes_on_the_results": {"notes": ["In 10²¹ V/m², Vzz comes out as −2.68 (asymmetry 0.00) at Pd. That isn't given as a value, since it's what is left of large parts that cancel, on which our codes have disagreed.", "At Se1, a coarser mesh of k-points changes the gradient by 7%.", "At Se2, a coarser mesh of k-points changes the gradient by 58%.", "By Löwdin's projections, Se1's p orbital along the axis of Vzz holds 1.53 electrons, and the two across it 1.47 each on average; Se2's p orbital along the axis of Vzz holds 1.45 electrons, and the two across it 1.43 each on average. These counts move charge from anions to cations, so they compare only between sites with like neighbours, and to about 0.03 electron. In our tests an imbalance of under 0.2 electron followed the gradient poorly."]}, "run_times": {"this_property": ["r²SCAN single point with electric field gradients, 2 runs (13 atoms): 19 s (7×7×7 k-mesh) and 31 s (9×9×9 k-mesh) on 4 vCPUs (AMD EPYC).", "r²SCAN single point (13 atoms, 7×7×7 k-mesh): 27 s on 4 vCPUs (Intel Xeon).", "Together these used 5.1 vCPU-minutes."]}}